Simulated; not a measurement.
{"formula": "TlGd(CO3)2", "space_group": "C2/c", "property": "magnetic ordering temperature, exchange couplings and magnons", "method": {"name": "r²SCAN fit to collinear orders' energies, with a classical Monte Carlo", "program": "The DFT code and UppASD 6.0.2", "known_error": "Our tests had too few crystals with such spins to give its error."}, "notes": ["These values belong to the calculated collinear order, which may well not be the real one, and another order would have others.", "The couplings are from the energies of collinear orders, with the relaxed crystal held. 14 runs were made, in cells of up to 40 atoms. The k-meshes have 18 to 45 points.", "The model leaves out anisotropy, which can hold a collinear order against a small gain.", "The Curie–Weiss temperature is much rougher than an ordering temperature, and can have the wrong sign where couplings compete.", "A coupling's neighbours are the number of such pairs that an atom of its first site has, on average.", "With the same couplings, quantum spins S would have mean-field and Curie–Weiss temperatures (S + 1)/S times as large as these classical ones.", "The model leaves out the spins' dipolar energy, which matters where they order at a few kelvin.", "The values leave out spin–orbit coupling.", "The remaining notes are on the crystal's structure and ground state.", "The gap in r²SCAN is typically 20 to 30% too narrow, by our tests.", "With spin–orbit coupling a gap in r²SCAN is usually too narrow, so it needn't be nearer the real one than the gap without.", "r²SCAN can choose the wrong magnetic order, or give one to a crystal that really has none."], "caution": "Some of these results are doubtful; see the notes after them.", "structure": {"cell": {"a": 8.849, "b": 9.452, "c": 7.11, "beta": 111.29}, "sites": [["Tl", "4e", 0, 0.1092, 0.25], ["Gd", "4e", 0, 0.5992, 0.25], ["C", "8f", 0.2273, 0.3779, 0.2519], ["O", "8f", 0.0854, 0.3812, 0.1062], ["O", "8f", 0.1719, 0.22, 0.7342], ["O", "8f", 0.2433, 0.0211, 0.6186]], "relaxed_in": "r²SCAN", "starting_structure": "a guess, made by putting other elements into another crystal's structure, and relaxing or resizing it with learned potentials"}, "values": {"neel_temperature_K": null, "mean_field_temperature_K": null, "curie_weiss_temperature_K": -0.53, "model_keeps_the_order": false, "magnon_bandwidth_meV": null, "mean_spins_with_what_they_induce_μB": {"Gd": 7.0}, "chief_couplings": [{"pair": "Gd–Gd", "distance_Å": 4.02, "neighbours": 2, "spins": "opposed", "J_meV": -0.03}, {"pair": "Gd–Gd", "distance_Å": 5.38, "neighbours": 2, "spins": "opposed", "J_meV": -0.02}, {"pair": "Gd–Gd", "distance_Å": 6.47, "neighbours": 4, "spins": "parallel", "J_meV": -0.01}, {"pair": "Gd–Gd", "distance_Å": 7.11, "neighbours": 2, "spins": "parallel", "J_meV": 0.0}]}, "ground_state": {"method": "r²SCAN", "program": "dft", "energy_above_hull_meV_per_atom": 0, "magnetic_order": "antiferromagnetic", "kind_of_order_is_decided_in_this_method": false}, "notes_on_the_results": {"notes": ["They are fitted to E = −Σ J e·e over pairs of unit vectors, so a positive J favours parallel spins. There are 5 couplings, out to 7.2 Å, which take in those of longer bonds. Of the couplings, 1 is too small to tell from none, and taken as none. The fit misses the energies by 0.00 meV per spin, where those energies span 0.11 meV per spin.", "All of one atom's couplings add up to: Gd +0.07 meV. In such a sum each counts as positive where it favours this order. In the model, parallel spins lie 0.10 meV per spin above this order, with the structure held.", "Cooled in UppASD, the model ends in a spiral or canted state, under 0.01 meV per spin below this order. That gain is 3.6% of the cooled state's energy. In that state the Gd–Gd pairs at 5.38 Å that are opposed in this order have a mean cosine of −0.77, and the Gd–Gd pairs at 6.47 Å that are parallel in this order have a mean cosine of +0.31.", "In a classical Monte Carlo (UppASD) the cooled state orders at 0.09 K, against 0.29 K in mean field. Since that state isn't the collinear order that was calculated, neither of its temperatures is given as a value.", "The remaining notes are on the crystal's structure and ground state.", "The magnetic order is undecided, since the lowest states are too close to rank with confidence."]}, "run_times": {"this_property": ["r²SCAN single point, 2 runs (20 atoms, 45 k-points, spin-polarised): 36 to 42 s each on 4 vCPUs (Intel Xeon).", "r²SCAN single point, 12 runs (40 atoms, spin-polarised): from 12 s (20 k-points) to 23 s (18 k-points) on 16 vCPUs, summing to 3.4 min.", "UppASD, classical Heisenberg Monte Carlo temperature scan with the model's ground state (2 spins and 10 couplings per cell, supercells of some thousands of spins): 11 s on 16 vCPUs (AMD EPYC).", "Together these used 62 vCPU-minutes."]}}